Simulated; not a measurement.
{"formula": "Rb2YF5", "space_group": "Pnma", "property": "Bader charges", "method": {"name": "r²SCAN, with Bader's analysis of the density", "program": "our DFT code", "known_error": "In our tests on over 100 crystals, our DFT code's and VASP's mean charges of an element differed by 0.01 e in the median, and by about 0.3 e at most, in perchlorates, where our DFT code's match a calculation with all the electrons."}, "notes": ["A Bader charge is not an oxidation state: in a salt it's usually smaller, and in an alloy it also counts how the atoms share the space.", "Our own script averages the atoms' charges, and gives any maximum of the density on a bond between two like atoms of a non-metal or metalloid to those atoms.", "The remaining notes are on the crystal's structure and ground state.", "The gap of a halide in r²SCAN is typically 25 to 35% too narrow, by our tests."], "values": {"mean_charges_e": {"Rb": 0.9, "Y": 2.38, "F": -0.84}, "mean_basin_volumes_Å3": {"Rb": 24.3, "Y": 12.3, "F": 16.2}}, "structure": {"cell": {"a": 11.257, "b": 7.383, "c": 6.839}, "sites": [["Rb", "8d", 0.1702, 0.0031, 0.04], ["Y", "4c", 0.0025, 0.25, 0.56], ["F", "4c", 0.0152, 0.25, 0.8785], ["F", "4c", 0.1631, 0.25, 0.3808], ["F", "4c", 0.3156, 0.25, 0.8501], ["F", "8d", 0.0694, 0.5353, 0.6452]], "relaxed_in": "r²SCAN", "starting_structure": "a guess, made by putting other elements into another crystal's structure, and relaxing or resizing it with learned potentials"}, "ground_state": {"method": "r²SCAN", "program": "our DFT code", "energy_above_hull_meV_per_atom": 0, "magnetic_order": "none"}, "run_times": {"this_property": ["Our DFT code, r²SCAN single point with Bader charges (32 atoms, 90 k-points): 23 s on 16 vCPUs (Intel Xeon)."]}}